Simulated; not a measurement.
{"film": "amorphous Ga₂O₃", "defect": "one added O", "series": "Added O atoms in amorphous Ga₂O₃, from site to site", "method": "Plane-wave PAW DFT in our DFT code, at the one k-point (¼, ¼, ¼) and at the film's own fixed lattice. r²SCAN found the structures, with the middle of a smooth cutoff at 330 eV in the searches and then at 540 eV. HSE06, DD-PBE0 and HISS are single points at those structures, at 510 eV. DD-PBE0 has 1/ε∞ = 0.307 of exact exchange, by the film's calculated ε∞, and HISS is a double range-separated hybrid. An even number of electrons was relaxed without spin, and then tested for a lower magnetic state in r²SCAN, but in the hybrids only at a peroxide's saddles with a narrow gap. \"HSE06, relaxed\" is no single point, but has each structure converged again in HSE06. At each charge DFT relaxed starting structures about the site. Where a first round of those gave a form of the wanted sort, with an even number of electrons, a learned potential proposed more. The lowest form of that sort was taken, which needn't be the lowest in the cell. Where hops were searched, it then settled, step by step, into any lower minimum that it reaches with its charge kept, either over less than 0.2 eV or, if that minimum is no hop away, by a way no higher than its lowest hop. The film wasn't annealed about it. At −2 the added O is an oxide ion like the rest, and is taken to be the one that is left over when all O are matched to the perfect film's sites by the least movement. At 0 two O are bonded, as a peroxide. The first starts lay within about 3.5 Å of the chosen O, and were followed wherever they relaxed to. The charge −1, which has one hole within 4.2 Å of the added O, was searched from their forms. A single hole counts as trapped if two atoms have at least 0.45 of its spin in r²SCAN, by Hirshfeld's moments. r²SCAN tends to spread a hole, and to distort the film too little about it. It may find none where a hybrid would, and the hybrids' single points may bind one too weakly. That, or a missed form, would make the correlation energy U too low. So a hole was also relaxed in HSE06 directly, with the metals pushed back from one O near the defect, and the spin set there. It began from r²SCAN's lowest minimum, or from the form with no hole, and r²SCAN's starts may include its result. In \"HSE06, relaxed\", levels and comparisons between sites take the lower of the two forms, unless that hole went over 4.2 Å away. Where it's over 0.1 eV the lower, those comparisons leave out the other methods' values that involve this charge, as a film's means always do. They leave out those values in every method where HSE06's hole didn't stay at the defect, and r²SCAN's lies over 0.2 eV above one that spread or went elsewhere. A hop moves the defect by over 1.5 Å, or changes which anions are bonded to each other. It keeps its charge all the way, and in r²SCAN has a barrier back of at least 0.15 eV. Ways on which the charge leaves for a band weren't aimed at, and don't count. An oxide ion often moves by pushing on the next, so any O within 3 Å of it may make that move. But where the spare's own place moves no more than 1.5 Å, it's called a rearrangement, and isn't ranked among the ion's hops. A peroxide's paths were searched without spin, so a lower one on which its two holes part would be missed. A hop's barrier is r²SCAN's highest saddle over the start, with no zero-point energy or correction for images. Where it has several, those within 0.1 eV of that one were tested too, and some lower ones, as where its prefactor is large. So was every saddle at which a peroxide's bond is over 1.6 Å long, or shared with a third O, as the hybrids raise those. Its rate adds the waiting time over any of them that lengthens the wait by a quarter or more in some method. An untested one may still be the slowest. A rate is along that one way, and counts no time in any minimum but the start. A hop's end may fall further. A single hop may be undone, so these aren't the activation energies of diffusion. Climbing-image nudged elastic bands (NEBs) ran towards the likeliest neighbouring minima. A saddle was sought at each hump, and any that converged was relaxed down both sides, until saddles, or NEBs with no hump, joined the two ends, or a few rounds had run. The lowest hops found are given, with each sort of end in turn. Rates are from harmonic transition-state theory with quantum modes and no thermal expansion, times Skodje and Truhlar's tunnelling factor for a parabolic barrier. A prefactor is one saddle's rate divided by exp(−barrier/kT), so it includes the zero-point energy, which the barrier leaves out. Every method's rate has r²SCAN's prefactor, in which any other mode within 15 cm⁻¹ of zero counts as 15. The modes are the whole cell's, at the lower cutoff. Structures and charges are r²SCAN's. A way that was still unjoined after a few rounds of NEBs was dropped, unless those put it under every joined hop, in which case more were run. In, Ga and Zn count as bonded to O, F or N within 2.65, 2.35 and 2.5 Å, and to Cl within 0.35 more. Two anions are bonded within 2.1 Å, or 2.3 with Cl. A metal's count of O leaves out an added O₂. Its bond to O is broken or made if it passes that length by 0.15 Å on both sides.", "film's_making": "The film is modelled by 8 cubic, periodic and stoichiometric cells of 180 atoms, with no surface and no hydrogen of their own. A learned potential cooled each from a melt, at 10 K/ps from 1,900 to 700 K, at no pressure. r²SCAN relaxed the cells to zero pressure, though a cube keeps a shear stress of about 1 GPa, and aged them: it put a vacancy (neutral, and +2) or a proton at each O, or a hydride beside each metal atom, relaxed, undid that and relaxed again, and kept any form that was over 0.04 eV lower with no O–O or metal–metal bond. A wider search can still find lower ones. A sputtered or ALD film isn't made so, and its structure may differ.", "known_errors": "At 14 sites of seven such defects in two compositions, r²SCAN's search was repeated with about twice the starts and paths. Two, of F and Cl in an O's place, found lower starts and hadn't ended. Of the others' 14 lowest barriers, eight stayed within 0.05 eV, and six fell, by 3 to 23%, so a lower hop is often missed. Converged again in cells four times as large, in r²SCAN at the lower cutoff, 13 barriers moved by 0.06 eV (root mean square; 4% of their mean), and one of them by about 20%. Another, which moves 26 atoms, didn't converge there. At the same structures, 94 r²SCAN barriers, none of them O₂'s, differed in VASP by 0.05 eV (root mean square; 4% of their mean), and the oxide ion's by 9%. Against the RPA at the same structures, 131 barriers of F, Cl, N₂ and the oxide ion differed by 8% in r²SCAN, 4% in HSE06, 5% in DD-PBE0 and 14% in HISS (root mean squares, over their mean of 1.3 eV). But 31 of a peroxide were on average 5% under the RPA's in r²SCAN, and 28% over it in HSE06, 33% in DD-PBE0 and 55% in HISS. These defects' prefactors weren't tested, and nor was the harmonic approximation.", "lab_check": "We know of no measured barrier or rate that is surely this defect's, so these values are unchecked.", "cell": {"atoms": "Ga72 O108", "side_Å": 12.88, "film's_density_g/cm³": 5.26}, "site": "cell 2, site 154, an O that was chosen at random, apart from its cell's others", "charges": [{"charge": "−2", "start": {"it_is": "an oxide ion", "its_anions": [{"atom": "O", "its_metals_(and_how_many_O_each_has)": "Ga at 1.81 Å (4 O), Ga at 1.89 Å (5 O), Ga at 2.03 Å (5 O)", "Bader_charge_e": -1.33}]}, "other_charges'_lowest_forms,_with_electrons_at_the_conduction_edge": {"0": {"away_Å": 4.9, "over_this_start,_with_that_move_but_no_barrier_eV": {"r²SCAN": 3.15, "HSE06": 3.65, "DD-PBE0": 4.77, "HISS": 4.67, "HSE06, relaxed": 3.68}}, "−1": {"away_Å": 0.5, "over_this_start,_with_that_move_but_no_barrier_eV": {"r²SCAN": 1.96, "HSE06": 2.35, "DD-PBE0": 2.88, "HISS": 2.78, "HSE06, relaxed": 2.36}}}, "search": "22 relaxations at neighbouring places, 29 NEBs and 24 saddles, some of which may be the same", "hops": [{"hop": "the spare oxide ion moves on", "the_spare's_place_moves,_whichever_O_takes_it,_by_Å": 2.85, "saddles_on_the_way": 4, "film's_change": {"furthest_move": "O by 2.85 Å", "move_over_0.5_Å": "4 O and 2 Ga", "bonds_broken": "2 Ga–O", "bonds_made": "4 Ga–O"}, "saddle": {"its_unstable_mode_moves_most": "O", "moving_O's_metals": "Ga at 1.85 Å (5 O), Ga at 1.94 Å (6 O), Ga at 2.08 Å (5 O)", "atoms_within_3.5_Å_of_the_moving_O_xyz": "O 0.00 0.00 0.00; Ga 1.48 -0.21 1.09; Ga 0.04 -1.74 -0.85; Ga -0.29 2.05 0.20; O 1.43 1.72 0.88; O 1.14 -2.08 0.77; Ga 1.34 0.79 -2.02; O -1.37 -0.96 -1.94; O -2.08 1.57 -0.06; O 0.11 2.12 -1.64; O 1.42 -1.02 -2.07; Ga -2.76 0.23 -1.35; Ga -0.36 -2.76 1.72; O -1.26 -3.04 0.00", "imaginary_wavenumber_cm⁻¹": 131}, "end": {"it_is": "an oxide ion", "its_anions": [{"atom": "O", "its_metals_(and_how_many_O_each_has)": "Ga at 1.86 Å (5 O), Ga at 1.93 Å (5 O), Ga at 1.95 Å (6 O), Ga at 2.29 Å (5 O)", "Bader_charge_e": -1.33}]}, "end_over_the_start_eV": {"r²SCAN": 1.45, "HSE06": 1.46, "DD-PBE0": 1.44, "HISS": 1.5, "HSE06, relaxed": 1.46}, "barrier_eV": {"r²SCAN": 1.69, "HSE06": 1.75, "DD-PBE0": 1.77, "HISS": 1.89, "HSE06, relaxed": 1.76}, "barrier's_range_across_methods": {"eV": 0.2, "percent_of_their_mean": 11}, "zero-point_change_eV": -0.01, "rates": {"100 °C": {"prefactor_THz": 7.6, "log10_of_the_rate_per_second": {"r²SCAN": -9.9, "HSE06": -10.8, "DD-PBE0": -11.0, "HISS": -12.6, "HSE06, relaxed": -10.8}, "range_in_decades": 2.7}, "250 °C": {"prefactor_THz": 8.1, "log10_of_the_rate_per_second": {"r²SCAN": -3.3, "HSE06": -4.0, "DD-PBE0": -4.1, "HISS": -5.3, "HSE06, relaxed": -4.0}, "range_in_decades": 1.9}, "400 °C": {"prefactor_THz": 8.3, "log10_of_the_rate_per_second": {"r²SCAN": 0.3, "HSE06": -0.2, "DD-PBE0": -0.3, "HISS": -1.2, "HSE06, relaxed": -0.2}, "range_in_decades": 1.5}}}, {"hop": "the spare oxide ion moves on", "the_spare's_place_moves,_whichever_O_takes_it,_by_Å": 2.13, "saddles_on_the_way": 4, "film's_change": {"furthest_move": "O by 2.13 Å", "move_over_0.5_Å": "6 O and 4 Ga", "bonds_broken": "5 Ga–O", "bonds_made": "5 Ga–O"}, "saddle": {"its_unstable_mode_moves_most": "Ga", "moving_O's_metals": "Ga at 1.87 Å (5 O), Ga at 1.92 Å (4 O)", "atoms_within_3.5_Å_of_the_moving_O_xyz": "O 0.00 0.00 0.00; Ga -1.08 0.81 1.30; Ga -0.08 -1.03 -1.62; Ga 2.35 0.84 0.18; O 1.28 -2.11 -1.02; O -0.03 0.20 2.85; O 2.02 1.42 -1.47; O -2.30 1.91 0.43; Ga 0.57 -2.93 0.48; O 0.18 0.14 -3.05; O -0.24 2.53 1.93; O -1.19 -2.98 -0.19; O -2.76 0.01 1.91; O 2.45 1.25 1.96; O 3.42 -0.64 0.03", "imaginary_wavenumber_cm⁻¹": 142}, "end": {"it_is": "an oxide ion", "its_anions": [{"atom": "O", "its_metals_(and_how_many_O_each_has)": "Ga at 1.91 Å (5 O), Ga at 1.92 Å (4 O), Ga at 2.10 Å (5 O)", "Bader_charge_e": -1.31}]}, "end_over_the_start_eV": {"r²SCAN": 1.55, "HSE06": 1.56, "DD-PBE0": 1.6, "HISS": 1.67, "HSE06, relaxed": 1.56}, "barrier_eV": {"r²SCAN": 1.83, "HSE06": 1.87, "DD-PBE0": 1.91, "HISS": 1.99, "HSE06, relaxed": 1.87}, "barrier's_range_across_methods": {"eV": 0.16, "percent_of_their_mean": 8}, "zero-point_change_eV": -0.03, "other_saddles_that_slow_it": [{"over_r²SCAN's_highest_eV": {"r²SCAN": -0.07, "HSE06": -0.07, "DD-PBE0": -0.07, "HISS": -0.05}, "imaginary_wavenumber_cm⁻¹": 176, "zero-point_change_eV": -0.02, "prefactor_THz": {"100 °C": 12.0, "250 °C": 12.0, "400 °C": 12.0}}], "rates": {"100 °C": {"prefactor_THz": 20.0, "log10_of_the_rate_per_second": {"r²SCAN": -11.5, "HSE06": -12.0, "DD-PBE0": -12.6, "HISS": -13.7, "HSE06, relaxed": -12.0}, "range_in_decades": 2.2}, "250 °C": {"prefactor_THz": 20.0, "log10_of_the_rate_per_second": {"r²SCAN": -4.4, "HSE06": -4.8, "DD-PBE0": -5.3, "HISS": -6.0, "HSE06, relaxed": -4.8}, "range_in_decades": 1.6}, "400 °C": {"prefactor_THz": 19.0, "log10_of_the_rate_per_second": {"r²SCAN": -0.6, "HSE06": -0.9, "DD-PBE0": -1.2, "HISS": -1.8, "HSE06, relaxed": -0.9}, "range_in_decades": 1.3}}, "notes": ["Its rates count the other saddle given too, while the barrier and the prefactor beside them are those of r²SCAN's highest alone. A height over it is from single points at both saddles, as the search left them, with spin tested only at a narrow gap. Relaxed HSE06 takes HSE06's."]}], "barriers_of_the_other_hops_that_were_found,_in_r²SCAN_at_the_lower_cutoff_eV": [2.37, 2.38]}, {"charge": "0", "start": {"it_is": "a peroxide ion", "bonds": ["O–O at 1.470 Å"], "its_anions": [{"atom": "O", "its_metals_(and_how_many_O_each_has)": "Ga at 1.97 Å (5 O), Ga at 2.01 Å (5 O)", "Bader_charge_e": -0.72}, {"atom": "O", "its_metals_(and_how_many_O_each_has)": "Ga at 1.88 Å (4 O), Ga at 2.12 Å (6 O)", "Bader_charge_e": -0.73}]}, "other_charges'_lowest_forms,_with_electrons_at_the_conduction_edge": {"−1": {"away_Å": 4.7, "over_this_start,_with_that_move_but_no_barrier_eV": {"r²SCAN": -1.2, "HSE06": -1.3, "DD-PBE0": -1.89, "HISS": -1.88, "HSE06, relaxed": -1.32}}, "−2": {"away_Å": 4.9, "over_this_start,_with_that_move_but_no_barrier_eV": {"r²SCAN": -3.15, "HSE06": -3.65, "DD-PBE0": -4.77, "HISS": -4.67, "HSE06, relaxed": -3.68}}}, "search": "36 relaxations at neighbouring places, 14 NEBs and 19 saddles, some of which may be the same", "hops": [{"hop": "the O–O bond passes to another pair of O", "saddles_on_the_way": 1, "film's_change": {"furthest_move": "O by 2.54 Å", "move_over_0.5_Å": "4 O", "bonds_broken": "3 Ga–O", "bonds_made": "2 Ga–O"}, "saddle": {"its_unstable_mode_moves_most": "O", "bonds": ["O–O at 2.019 Å", "O–O at 1.839 Å"], "its_anions": [{"atom": "O", "its_metals_(and_how_many_O_each_has)": "Ga at 1.95 Å (5 O), Ga at 2.01 Å (5 O), Ga at 2.02 Å (5 O)", "Bader_charge_e": -1.11}, {"atom": "O", "its_metals_(and_how_many_O_each_has)": "Ga at 1.87 Å (4 O), Ga at 1.87 Å (4 O)", "Bader_charge_e": -0.99}, {"atom": "O", "its_metals_(and_how_many_O_each_has)": "Ga at 1.96 Å (5 O), Ga at 2.11 Å (5 O)", "Bader_charge_e": -0.68}], "moving_O's_metals": "Ga at 1.96 Å (5 O), Ga at 2.11 Å (5 O)", "atoms_within_3.5_Å_of_the_moving_O_xyz": "O 0.00 0.00 0.00; O -1.13 -1.09 -0.95; Ga 1.20 -0.79 -1.34; O 1.33 1.16 0.98; Ga -0.36 2.06 0.33; O 2.06 -1.45 0.25; O -1.89 1.72 -0.63; Ga -2.58 0.03 -0.57; Ga 1.13 -1.81 1.77; Ga 2.96 0.24 0.41; O 0.34 -0.58 2.93; Ga -1.25 -2.74 -0.07; O 2.70 0.40 -1.44; O 0.76 0.07 -3.00; O -0.74 2.09 2.18; Ga 0.77 1.20 2.90; O -0.37 -2.85 1.52; O 0.97 -2.38 -2.27", "imaginary_wavenumber_cm⁻¹": 303}, "end": {"it_is": "a peroxide ion", "bonds": ["O–O at 1.509 Å"], "its_anions": [{"atom": "O", "its_metals_(and_how_many_O_each_has)": "Ga at 1.88 Å (5 O)", "Bader_charge_e": -0.64}, {"atom": "O", "its_metals_(and_how_many_O_each_has)": "Ga at 1.86 Å (4 O), Ga at 2.00 Å (5 O), Ga at 2.26 Å (5 O)", "Bader_charge_e": -0.79}]}, "end_over_the_start_eV": {"r²SCAN": 0.6, "HSE06": 0.59, "DD-PBE0": 0.56, "HISS": 0.51, "HSE06, relaxed": 0.58}, "barrier_eV": {"r²SCAN": 1.43, "HSE06": 1.85, "DD-PBE0": 2.0, "HISS": 2.27, "HSE06, relaxed": 1.85}, "barrier's_range_across_methods": {"eV": 0.84, "percent_of_their_mean": 45}, "zero-point_change_eV": -0.06, "rates": {"100 °C": {"prefactor_THz": 43.0, "log10_of_the_rate_per_second": {"r²SCAN": -5.7, "HSE06": -11.3, "DD-PBE0": -13.3, "HISS": -17.1, "HSE06, relaxed": -11.3}, "range_in_decades": 11.4}, "250 °C": {"prefactor_THz": 33.0, "log10_of_the_rate_per_second": {"r²SCAN": -0.3, "HSE06": -4.3, "DD-PBE0": -5.7, "HISS": -8.4, "HSE06, relaxed": -4.3}, "range_in_decades": 8.1}, "400 °C": {"prefactor_THz": 29.0, "log10_of_the_rate_per_second": {"r²SCAN": 2.8, "HSE06": -0.4, "DD-PBE0": -1.5, "HISS": -3.6, "HSE06, relaxed": -0.4}, "range_in_decades": 6.3}}}], "barriers_of_the_other_hops_that_were_found,_in_r²SCAN_at_the_lower_cutoff_eV": [1.67, 1.71, 1.73, 2.01, 2.16], "notes": ["In r²SCAN, HSE06, DD-PBE0, HISS and relaxed HSE06, another charge's lowest form lies under the top of every hop that was found, so it may sooner change its charge in a film that has free electrons. Doing so in place may take more."]}], "note_on_the_runs": "A run of rough relaxations has up to four, with the time of all and the steps of the longest.", "run_times": ["rough r²SCAN relaxations of a search, in our DFT code, 15 runs (181 atoms): 500 to 1,767 s each on 4 vCPUs (AMD EPYC, Intel Xeon).", "rough r²SCAN bands, with their saddles and descents, in our DFT code, 43 runs (181 atoms): 237 to 7,833 s each on 4 vCPUs (AMD EPYC, Intel Xeon).", "r²SCAN saddle search and single point, in our DFT code, 3 runs (181 atoms): 219 to 354 s each on 8 vCPUs (AMD EPYC).", "single points in HSE06, DD-PBE0, HISS, with the search for lower states, in our DFT code, 6 runs (181 atoms): 38 to 57 s each on one H100.", "HSE06 saddle search and single point, in our DFT code, 3 runs (181 atoms): 23 to 44 s each on one H100.", "r²SCAN relaxation and single point, in our DFT code, 3 runs (181 atoms): 209 to 221 s each on 8 vCPUs (AMD EPYC).", "HSE06 relaxation and single point, in our DFT code, 3 runs (181 atoms): 21 to 23 s each on one H100.", "the whole cell's rough r²SCAN force constants, by finite differences, in our DFT code, 6 runs (181 atoms): 180 to 213 s each on one H100.", "single points in r²SCAN, HSE06, DD-PBE0, HISS, with the search for lower states, in our DFT code, 2 runs (181 atoms): 44 to 51 s each on one H100."]}